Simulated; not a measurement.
{"what": "One Ar atom of 25 eV hits Si(100)-(2×1), with one Br on each dimer atom, along the normal, as an ion from a plasma would", "aimed_at": "point 2 of an evenly scattered sequence", "series": "Other records change one of the energy, the projectile, the angle, the aim and the surface.", "method": "Born–Oppenheimer dynamics on r²SCAN forces from plane-wave PAW DFT in VASP, at a cutoff of 400 eV, with the PAW files Si_GW, H_GW, Br_GW and Ar_GW, the Γ point, Gaussian smearing of 0.08 eV and no dipole correction. Our script moved the atoms by velocity Verlet, with a varying time step. The slab was relaxed in r²SCAN, to forces of 0.04 eV/Å, and starts at rest, with no thermal or zero-point motion. The Ar arrives as a neutral atom with 25 eV far from the surface, and stands for an ion that has been neutralised on its way in. The atoms at the slab's back are on weak springs, with friction and a mass of at least 16 daltons, so that they take up the shock as a deep solid would. Atoms over 6.1 Å to the side of the first contact have a weaker friction, which takes up what would have spread sideways, unless the projectile has touched them or they're off their sites. Spin-polarised states are tried as atoms come loose. They're also tried every 70 steps while a bond is broken. If a trial's state is lower, and the atom or group that gains the moment is loose, that gets the difference back as motion, having been pulled back by too high a state. Otherwise the difference is lost. Whatever comes clear of the slab is taken out of the cell, and its energy is corrected for the rest of its way by calculating it and the slab apart. The run ends 60 fs after the last atom had 1 eV or was on its way out, or at a limit of time or steps. It goes on for up to 510 fs after the hardest collision while a halogen, or a projectile heavier than He, is driven in and most of the energy is potential, since it may then rebound. If a bond has changed, an atom other than H is over 2 Å from its place, or the slab has gained or lost an atom, it's then relaxed with its back held, which is a sudden quench.", "surface": "The slab was cut from the bulk crystal, with 7 atomic layers and an H-capped back. The lowest 2 layers and their H are held. For this impact it was repeated sideways, to 2 times the area and thickened by 2.7 Å of its crystal. The cell is Si₁₄₄Br₁₆H₃₂, over 236 Å², and 13.7 Å thick. Here only 64 atoms count as its back, and the rest are free.", "known_errors": "This is one trajectory, and no yield or mean. The first collision changes smoothly with the aim and the energy, but what leaves and what damage stays can change wholly with a shift of a few tenths of an Å, as a real surface's vibrations would bring. The surface is undamaged, where one under a plasma is soon disordered. The electrons stay in their ground state, so an ion's neutralisation energy and any heating of the electrons are left out. Along the part of its path that lies no more than 1 Å outside the slab, Lindhard and Scharff's formula puts the projectile's loss to them at 2.7 eV (11% of its energy), which is only a rough guide for so slow an atom. The usual cells' sizes and frictions were tested with the learned potential NEP89 and a ZBL repulsion, on 780 impacts of Ar at 25 to 75 eV on 13 surfaces, against cells of about 800 to 1,500 atoms, which for the amorphous ones were wider but no deeper. The projectile's fate was the same in 97%, and the energy that it kept differed by a mean 0.4% of the impact's. Where either cell lost an atom off its top, both lost as many in about 70%. The counts of broken bonds differed by 28% of their mean. This sort of impact hasn't been checked against measurements.", "depths": "Depths count down from the host's top, which is the highest atom of its own elements in the slab at rest, outside any loose molecule, and are negative above that. Bonds are judged by distance.", "first_atoms_near_the_line_of_flight_in_r²SCAN": [{"atom": "Si", "depth_Å": 2.45, "off_the_line_by_Å": 0.53, "bonded_to": "4 Si", "its_shortest_bond_Å": 2.37}, {"atom": "Si", "depth_Å": 3.84, "off_the_line_by_Å": 1.39, "bonded_to": "4 Si", "its_shortest_bond_Å": 2.37}, {"atom": "Si", "depth_Å": 6.65, "off_the_line_by_Å": 1.96, "bonded_to": "4 Si", "its_shortest_bond_Å": 2.34}, {"atom": "Si", "depth_Å": 6.64, "off_the_line_by_Å": 1.98, "bonded_to": "4 Si", "its_shortest_bond_Å": 2.34}], "outcome_in_r²SCAN": "The Ar is reflected, and keeps 1.60 eV (6.4% of its energy). Nothing else leaves within 540 fs. No bond is left broken or new.", "the_trajectory_in_r²SCAN": {"fs": 540, "steps": 220, "the_projectile's_greatest_depth_Å": 1.65, "its_closest_approaches_Å": {"Br": 2.44, "Si": 1.64}, "falls_to_a_lower_electronic_state": ["0.08 eV at 102 fs"], "what_came_clear": [{"what": "Ar", "through": "the top", "clear_after_fs": 480, "kinetic_energy_far_away_eV": 1.6, "degrees_from_the_normal": 18, "turned_by_degrees": 162, "cost_of_the_rest_of_its_way_when_taken_out_eV": 0.03}], "greatest_kinetic_energy_of_one_of_the_slab's_atoms_eV": {"Si": {"in_the_trajectory": 8.47, "from_a_head-on_collision_of_two_free_atoms": 24.24}, "Br": {"in_the_trajectory": 1.14, "from_a_head-on_collision_of_two_free_atoms": 22.22}}, "where_the_energy_is_at_the_end_eV": {"the_motion_of_all_that_left": 1.6, "the_motion_of_all_that_stayed": 6.48, "potential_energy": 7.98, "taken_up_by_friction": 9.16, "lost_in_changes_of_electronic_state": 0.08, "lost_by_the_total's_error": -0.3}, "some_steps": {"columns": ["fs", "the projectile's depth, Å", "its kinetic energy, eV", "its nearest atom, Å", "the slab's kinetic energy, eV", "the potential energy, eV"], "rows": [[1.2, -5.17, 25.03, "Br 3.88", 0.0, -0.03], [7.1, -4.52, 25.0, "Br 3.39", 0.0, 0.01], [13.0, -3.87, 24.65, "Br 2.96", 0.0, 0.38], [19.0, -3.22, 23.49, "Br 2.63", 0.02, 1.55], [25.2, -2.58, 21.84, "Br 2.45", 0.12, 3.14], [31.6, -1.93, 21.52, "Br 2.48", 0.43, 3.19], [37.9, -1.29, 22.61, "Br 2.71", 0.74, 1.82], [44.1, -0.65, 22.91, "Si 2.75", 0.86, 1.42], [64.2, 1.08, 6.8, "Si 1.64", 5.45, 13.03], [86.2, 1.55, 2.09, "Si 2.73", 13.19, 9.93], [239.2, 0.74, 1.18, "Si 2.77", 7.65, 13.2], [356.8, -1.32, 3.64, "Br 2.76", 5.33, 10.43], [464.7, -3.7, 1.64, "Br 3.88", 7.39, 8.74], [506.7, null, null, null, 6.37, 8.86]]}}, "the_hardest_collision": {"about": "The step with the greatest force on the projectile, before anything had left. Its potential energy counts from the slab at rest and the projectile far away, and is a single point in each method on r²SCAN's structures. ", "fs": 64.2, "depth_Å": 1.08, "nearest_atom": "Si", "distance_Å": 1.64, "r²SCAN_force_eV_per_Å": 22.8, "the_projectile's_kinetic_energy_eV": 6.8, "potential_energy_eV": {"r²SCAN": 13.03, "r²SCAN+rVV10": 12.83, "PBEsol": 12.12, "RPBE": 13.58}, "the_methods'_spread": "1.46 eV, which is 6% of the impact's energy", "potential_energy_in_tests_eV": {"r²SCAN with more k-points": 13.23}}, "starting_structure": {"about": "36 atoms at and beneath the first contact, relaxed in r²SCAN. All places are in Cartesian Å, with x and y from the aim, and z from the host's top. The line of flight crosses x = y = 0 at z = 4.09.", "cell": [[10.872, 10.872, 0.0], [-10.872, 10.872, 0.0], [0.0, 0.0, 27.7]], "r²SCAN_gap_on_these_k-points_eV": 1.2, "atoms": ["Br 2.33 -0.37 2.10", "Br -0.37 2.34 2.10", "Br -0.39 -3.08 2.10", "Br -3.09 -0.38 2.10", "Br 5.05 2.35 2.10", "Si 2.84 -0.88 -0.01", "Si -0.88 2.85 0.00", "Si 0.12 -3.59 -0.01", "Si -3.60 0.13 0.00", "Si 4.55 -2.58 0.00", "Si -2.59 4.56 -0.01", "Si 1.83 -5.30 0.00", "Si -5.31 1.84 -0.01", "Si 5.56 1.84 -0.01", "Si 1.83 5.57 0.00", "Si -1.81 1.05 -1.20", "Si 0.91 3.77 -1.20", "Si -4.52 -1.66 -1.20", "Si 3.63 -4.38 -1.20", "Si 1.05 -1.80 -1.21", "Si 3.76 0.92 -1.21", "Si -1.67 -4.52 -1.21", "Si -4.39 3.64 -1.21", "Si -0.38 -0.37 -2.45", "Si 2.34 2.35 -2.45", "Si -3.10 -3.09 -2.45", "Si 2.34 -3.09 -2.69", "Si -3.09 2.34 -2.69", "Si 5.06 -0.38 -2.69", "Si -0.38 5.06 -2.69", "Si 0.98 0.99 -3.84", "Si -1.74 -1.73 -3.84", "Si 3.70 -1.73 -4.02", "Si -1.74 3.70 -4.02", "Si 2.31 -0.35 -5.29", "Si -0.35 2.31 -5.29"]}, "run_times": ["r²SCAN relaxation in VASP (192 atoms): 1,240 s on 32 vCPUs (AMD EPYC).", "single points of a free atom or molecule in VASP, in several spin states (r²SCAN) (1 atoms): 32 s on 16 vCPUs (AMD EPYC).", "a leg of a r²SCAN trajectory in VASP, 4 runs (193 atoms): 2,932 to 7,464 s each on 32 vCPUs (AMD EPYC, Intel Xeon).", "single points in VASP (r²SCAN, r²SCAN+rVV10, PBEsol, RPBE), 2 runs (192 to 193 atoms): 470 to 563 s each on 32 vCPUs (AMD EPYC).", "single points of a free atom or molecule in VASP, in several spin states (r²SCAN, r²SCAN+rVV10, PBEsol, RPBE) (1 atoms): 54 s on 16 vCPUs (AMD EPYC).", "r²SCAN relaxation in VASP, after an impact (192 atoms): 2,078 s on 32 vCPUs (AMD EPYC).", "r²SCAN single point in VASP, with Bader's charges by critic2 (192 atoms): 284 s on 32 vCPUs (AMD EPYC).", "single point in VASP (r²SCAN), 2 runs (192 to 193 atoms): 621 to 1,022 s each on 32 vCPUs (AMD EPYC)."]}